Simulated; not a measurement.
{"series": "Thermal ALD on MnP-type RhSi(011) with SiCl4 and then H2", "what_changes": "the metal's precursor", "about": "These values are gathered from the members' own records, and the series may have further members that aren't given here. A pair of members is compared in the methods that have both. The methods disagree on it if two put it in opposite orders, each by more than any stated margin, and it's otherwise too close to tell if one is within that margin. Signs are counted likewise. A percentage is null where the mean size is within the margin. Agreement between methods doesn't show that they're right.", "quantities": [{"quantity": "the lowest temperature at which the precursor by itself goes on depositing its metal, or a carbide, nitride, oxide or phosphide of it, in K", "methods_and_checks": ["Our own mean-field simulations of thermal ALD on one face of the film, every 25 °C from 50 to 650 °C, with rate constants from plane-wave DFT: rev-vdW-DF2's structures and vibrations, and each functional's single points. Doses are 10 Pa of the precursor for 2 s and 100 Pa of each co-reactant for 10 s. optB88-vdW is close kin to rev-vdW-DF2, and RPBE has no dispersion, which can give a molecule a false barrier to landing. The model has only the film's own surface and buries free carbon only where a quantity says so, so it can miss the decomposition that ends a real window. It assumes that by-products never return, so that an uphill cycle can run, that a dose of Si or B limits itself, and that just one layer of a compound film can react in a cycle, and mixes freely. It also assumes that H and a co-reactant's own species don't crowd the precursor's, though in DFT's layers they do. Many windows rest on that, so a note gives rev-vdW-DF2's value with shared crowding where it differs. Each cycle has its own list of steps, whose choice can change a carbon-bearing precursor's growth hundreds of times, and decide whether there is any. A full layer can jam, since a step's products need their whole size in it, which can give a false lack of growth. Growth can be very sensitive to those sizes: making one residue 7% smaller cut one cycle's a hundredfold, and giving fragments that differ only in H their own sizes, in place of one, moved some onsets by over 200 K, in several functionals alike. Growth counts as the film's where it's near its composition, the precursor doesn't go on depositing with its residues, and no one foreign solid stays favoured, with over one atom a nm² of its foreign elements on the face, through all the doses (in unlimited growth, the precursor's) of the last cycle, or of most of the last ones where they swing. One usually is after some dose, so a real film may be impure. Growth doesn't count as self-limited where a longer dose of the precursor, or of a co-reactant with Al or Zn, was found to raise the deposit steeply, to several layers. All four functionals put every checked deposition from a halide, a carbonyl or RuO4 too far uphill, by about half of its enthalpy's mean size, so a lack of growth, or etching, may be false even where they agree. This model missed our pass mark against published processes (70% of each outcome right, and temperatures within 50 K, better than guessing their median and 75% in order). So did an earlier version, whose cases guided its changes. It ran at its own doses, on flat faces, and is fitted to no case, but wasn't built blind to any. Growth counted, self-limited or not, at any temperature that the paper tried, unless one foreign solid stayed favoured. The figures are rev-vdW-DF2's. Its new cases are too few for a pass. Of 6 processes that grew the metal, it grew it in 3, but all of those are just old cases with one more dose. In 6 that grew an oxide or a nitride, it grew no metal, but nothing else either. For 7 precursors, its temperatures of decomposition were a mean 219 K from the published ones (42% of the absolute temperature; +162 K with its sign), or 120 K (23%; +40 K) if their carbon can become graphite, against 85 K for guessing their median. Many of the published ones are only upper bounds, and one is disputed. On the old cases, which are no test of the changes, it grew the metal in 19 of the 24 that did (RPBE in 4, and rev-vdW-DF2 in 2 if every adsorbate crowds every other), and wrongly in 3 of the 11 that didn't. It was off by 78 K (16%; +58 K) in 18 lowest reported temperatures of growth, against 47 K for guessing, and by 267 K (50%; +255 K) in 8 of decomposition, or 126 K (24%; +37 K) with graphite, against 86 K. Temperatures outside 50 to 650 °C count as those ends, and without graphite 9 of the 15 precursors didn't decompose below 650 °C. Most of the processes that grew the metal burn the ligands of Ru, Rh or Ir, and none confirms the model's growth from a chloride, or of a silicide or an aluminide. The model also missed our pass mark on published processes for Co, Cu, Ni, Pt, W and four nitrides, with no silicide or aluminide among them. They were listed beforehand, but the model was then changed after runs on closely related cycles, and a few weren't calculated. In rev-vdW-DF2 it grew the metal in 13 of 15 that did (7 if every adsorbate crowds every other, and 4 in RPBE), though two of those were only a Cu precursor's own decomposition. The count stayed at 13 until more of nitrogen's steps were added, which made it 14, but that came after these results had been seen, so the gain is no test. It grew the metal in just 2 of 12 more that had been set aside as poorer tests. It grew a conducting nitride in 2 of 10 that did, and only from 450 °C. Of 28 that gave an oxide, another nitride or nothing, it wrongly grew the conductor in 11 (4 with that crowding), and nothing in 14. With O₂ or O₃ as the only co-reactant, all 12 processes of Co, Cu, Ni and W really gave oxides, but it gave the metal in 7. It was off by a mean 122 K (23% of the absolute temperature; +89 K with its sign) in 11 lowest reported temperatures of growth, most of all on the nitrides, against 79 K for guessing their median. In 11 temperatures of decomposition, many only bounds and none on Cu or Ni, it was off by 264 K (51%; +264 K), or 135 K (26%; +84 K) with graphite, against 66 K. Those figures count as 650 °C the 2 that didn't grow below that, and the 7 that didn't decompose (1 with graphite)."], "members": [{"member": "Rh(C2H4)2Cp", "note": "No temperature can be given in rev-vdW-DF2, r²SCAN+rVV10, optB88-vdW and RPBE. The precursor's carbon has no sink in the model's main runs, so any that stays shuts the face, and limits the growth by assumption. A lack of deposition by the precursor alone, or a window's upper end, is therefore no sign that it's stable. In the other limit, if its carbon can also become graphite with no barrier, which may be too easy, the precursor alone first goes on depositing at 600 °C in rev-vdW-DF2. Only bare C atoms and chains become graphite, so any other fragments can jam the face, and delay that by over 100 K."}, {"member": "Rh(CH2CHCH2)(CO)2", "note": "Any metal from the precursor by itself grows at this compound face's rates, though it would soon cover the face, so such growth may be false. The precursor's carbon has no sink in the model's main runs, so any that stays shuts the face, and limits the growth by assumption. A lack of deposition by the precursor alone, or a window's upper end, is therefore no sign that it's stable. In the other limit, if its carbon can also become graphite with no barrier, which may be too easy, the precursor alone first goes on depositing at 300 °C in rev-vdW-DF2. Only bare C atoms and chains become graphite, so any other fragments can jam the face, and delay that by over 100 K.", "rev-vdW-DF2": 573.0, "r²SCAN+rVV10": 598.0, "optB88-vdW": 598.0, "RPBE": 498.0}, {"member": "Rh(CH2CHCH2)3", "note": "With shared crowding, 598 K. Any metal from the precursor by itself grows at this compound face's rates, though it would soon cover the face, so such growth may be false. As the precursor lands, a ligand already lets go of much of its hold on the metal, so its binding includes that, and its first barriers aren't those of the whole molecule. Whether a search finds such a form is partly chance, and can make similar precursors' binding differ by over 2 eV. The precursor's carbon has no sink in the model's main runs, so any that stays shuts the face, and limits the growth by assumption. A lack of deposition by the precursor alone, or a window's upper end, is therefore no sign that it's stable. In the other limit, if its carbon can also become graphite with no barrier, which may be too easy, the precursor alone first goes on depositing at 300 °C in rev-vdW-DF2. Only bare C atoms and chains become graphite, so any other fragments can jam the face, and delay that by over 100 K.", "rev-vdW-DF2": 573.0, "r²SCAN+rVV10": 623.0, "optB88-vdW": 623.0, "RPBE": 598.0}, {"member": "Rh(Me-amd)(CO)2", "note": "Any metal from the precursor by itself grows at this compound face's rates, though it would soon cover the face, so such growth may be false. As the precursor lands, a ligand already lets go of much of its hold on the metal, so its binding includes that, and its first barriers aren't those of the whole molecule. Whether a search finds such a form is partly chance, and can make similar precursors' binding differ by over 2 eV. The precursor's carbon has no sink in the model's main runs, so any that stays shuts the face, and limits the growth by assumption. A lack of deposition by the precursor alone, or a window's upper end, is therefore no sign that it's stable. In the other limit, if its carbon can also become graphite with no barrier, which may be too easy, the precursor alone first goes on depositing at 175 °C in rev-vdW-DF2. Only bare C atoms and chains become graphite, so any other fragments can jam the face, and delay that by over 100 K.", "r²SCAN+rVV10": 473.0, "optB88-vdW": 423.0, "RPBE": 473.0}, {"member": "Rh(acac)(CO)2", "note": "No temperature can be given in r²SCAN+rVV10. Any metal from the precursor by itself grows at this compound face's rates, though it would soon cover the face, so such growth may be false. As the precursor lands, a ligand already lets go of much of its hold on the metal, so its binding includes that, and its first barriers aren't those of the whole molecule. Whether a search finds such a form is partly chance, and can make similar precursors' binding differ by over 2 eV. The precursor's carbon has no sink in the model's main runs, so any that stays shuts the face, and limits the growth by assumption. A lack of deposition by the precursor alone, or a window's upper end, is therefore no sign that it's stable. In the other limit, if its carbon can also become graphite with no barrier, which may be too easy, the precursor alone first goes on depositing at 575 °C in rev-vdW-DF2. Only bare C atoms and chains become graphite, so any other fragments can jam the face, and delay that by over 100 K.", "rev-vdW-DF2": 848.0, "optB88-vdW": 898.0, "RPBE": 823.0}, {"member": "Rh(acac)3", "note": "No temperature can be given in r²SCAN+rVV10 and RPBE. With shared crowding, 748 K. Any metal from the precursor by itself grows at this compound face's rates, though it would soon cover the face, so such growth may be false. The precursor's carbon has no sink in the model's main runs, so any that stays shuts the face, and limits the growth by assumption. A lack of deposition by the precursor alone, or a window's upper end, is therefore no sign that it's stable. In the other limit, if its carbon can also become graphite with no barrier, which may be too easy, the precursor alone first goes on depositing at 375 °C in rev-vdW-DF2. Only bare C atoms and chains become graphite, so any other fragments can jam the face, and delay that by over 100 K.", "rev-vdW-DF2": 673.0, "optB88-vdW": 923.0}, {"member": "RhCl3", "note": "Any metal from the precursor by itself grows at this compound face's rates, though it would soon cover the face, so such growth may be false. In rev-vdW-DF2, if it is as volatile as RhI3, RhCl3's dose is over 10,000 times its vapour pressure at 50 to 575 °C, so it would probably just condense there. The model doesn't let it, so any growth there may be false. Near or below the simulated amounts of Cl*, DFT's layers rebuild the face or react, so their saturation is unsure, and a real face may go on reacting.", "rev-vdW-DF2": 423.0, "r²SCAN+rVV10": 498.0, "optB88-vdW": 423.0, "RPBE": 348.0}, {"member": "RhCp(CO)2", "note": "No temperature can be given in rev-vdW-DF2, r²SCAN+rVV10, optB88-vdW and RPBE. The precursor's carbon has no sink in the model's main runs, so any that stays shuts the face, and limits the growth by assumption. A lack of deposition by the precursor alone, or a window's upper end, is therefore no sign that it's stable. In the other limit, if its carbon can also become graphite with no barrier, which may be too easy, the precursor alone first goes on depositing at 625 °C in rev-vdW-DF2. Only bare C atoms and chains become graphite, so any other fragments can jam the face, and delay that by over 100 K."}, {"member": "RhF6", "note": "None up to 923 K in rev-vdW-DF2, r²SCAN+rVV10, optB88-vdW and RPBE. Near or below the simulated amounts of F*, DFT's layers rebuild the face or react, so their saturation is unsure, and a real face may go on reacting."}, {"member": "RhH(PF3)4", "note": "None up to 923 K in RPBE. Any metal from the precursor by itself grows at this compound face's rates, though it would soon cover the face, so such growth may be false.", "rev-vdW-DF2": 848.0, "r²SCAN+rVV10": 848.0, "optB88-vdW": 773.0}, {"member": "[RhCl(CO)2]2", "note": "Any metal from the precursor by itself grows at this compound face's rates, though it would soon cover the face, so such growth may be false. The precursor's carbon has no sink in the model's main runs, so any that stays shuts the face, and limits the growth by assumption. A lack of deposition by the precursor alone, or a window's upper end, is therefore no sign that it's stable. In the other limit, if its carbon can also become graphite with no barrier, which may be too easy, the precursor alone first goes on depositing at 325 °C in rev-vdW-DF2. Only bare C atoms and chains become graphite, so any other fragments can jam the face, and delay that by over 100 K. RhCl3 (which is assumed to be as volatile as RhI3) leaves as fast as its vapour pressure in the model allows at 550 to 625 °C in r²SCAN+rVV10. That rate is an upper bound, and the pressure can be several powers of ten off, so any etching, onset or end of growth there is unsure. Near or below the simulated amounts of Cl*, DFT's layers rebuild the face or react, so their saturation is unsure, and a real face may go on reacting.", "rev-vdW-DF2": 598.0, "r²SCAN+rVV10": 648.0, "optB88-vdW": 623.0, "RPBE": 648.0}, {"member": "[RhCl(PF3)2]2", "note": "Any metal from the precursor by itself grows at this compound face's rates, though it would soon cover the face, so such growth may be false. Near or below the simulated amounts of Cl*, DFT's layers rebuild the face or react, so their saturation is unsure, and a real face may go on reacting.", "rev-vdW-DF2": 648.0, "r²SCAN+rVV10": 723.0, "optB88-vdW": 673.0, "RPBE": 748.0}]}, {"quantity": "the lowest temperature at which one dose of the precursor by itself leaves a C atom a nm² in broken ligands, in K", "methods_and_checks": ["Our own mean-field simulations of thermal ALD on one face of the film, every 25 °C from 50 to 650 °C, with rate constants from plane-wave DFT: rev-vdW-DF2's structures and vibrations, and each functional's single points. Doses are 10 Pa of the precursor for 2 s and 100 Pa of each co-reactant for 10 s. optB88-vdW is close kin to rev-vdW-DF2, and RPBE has no dispersion, which can give a molecule a false barrier to landing. The model has only the film's own surface and buries free carbon only where a quantity says so, so it can miss the decomposition that ends a real window. It assumes that by-products never return, so that an uphill cycle can run, that a dose of Si or B limits itself, and that just one layer of a compound film can react in a cycle, and mixes freely. It also assumes that H and a co-reactant's own species don't crowd the precursor's, though in DFT's layers they do. Many windows rest on that, so a note gives rev-vdW-DF2's value with shared crowding where it differs. Each cycle has its own list of steps, whose choice can change a carbon-bearing precursor's growth hundreds of times, and decide whether there is any. A full layer can jam, since a step's products need their whole size in it, which can give a false lack of growth. Growth can be very sensitive to those sizes: making one residue 7% smaller cut one cycle's a hundredfold, and giving fragments that differ only in H their own sizes, in place of one, moved some onsets by over 200 K, in several functionals alike. Growth counts as the film's where it's near its composition, the precursor doesn't go on depositing with its residues, and no one foreign solid stays favoured, with over one atom a nm² of its foreign elements on the face, through all the doses (in unlimited growth, the precursor's) of the last cycle, or of most of the last ones where they swing. One usually is after some dose, so a real film may be impure. Growth doesn't count as self-limited where a longer dose of the precursor, or of a co-reactant with Al or Zn, was found to raise the deposit steeply, to several layers. All four functionals put every checked deposition from a halide, a carbonyl or RuO4 too far uphill, by about half of its enthalpy's mean size, so a lack of growth, or etching, may be false even where they agree. This model missed our pass mark against published processes (70% of each outcome right, and temperatures within 50 K, better than guessing their median and 75% in order). So did an earlier version, whose cases guided its changes. It ran at its own doses, on flat faces, and is fitted to no case, but wasn't built blind to any. Growth counted, self-limited or not, at any temperature that the paper tried, unless one foreign solid stayed favoured. The figures are rev-vdW-DF2's. Its new cases are too few for a pass. Of 6 processes that grew the metal, it grew it in 3, but all of those are just old cases with one more dose. In 6 that grew an oxide or a nitride, it grew no metal, but nothing else either. For 7 precursors, its temperatures of decomposition were a mean 219 K from the published ones (42% of the absolute temperature; +162 K with its sign), or 120 K (23%; +40 K) if their carbon can become graphite, against 85 K for guessing their median. Many of the published ones are only upper bounds, and one is disputed. On the old cases, which are no test of the changes, it grew the metal in 19 of the 24 that did (RPBE in 4, and rev-vdW-DF2 in 2 if every adsorbate crowds every other), and wrongly in 3 of the 11 that didn't. It was off by 78 K (16%; +58 K) in 18 lowest reported temperatures of growth, against 47 K for guessing, and by 267 K (50%; +255 K) in 8 of decomposition, or 126 K (24%; +37 K) with graphite, against 86 K. Temperatures outside 50 to 650 °C count as those ends, and without graphite 9 of the 15 precursors didn't decompose below 650 °C. Most of the processes that grew the metal burn the ligands of Ru, Rh or Ir, and none confirms the model's growth from a chloride, or of a silicide or an aluminide. The model also missed our pass mark on published processes for Co, Cu, Ni, Pt, W and four nitrides, with no silicide or aluminide among them. They were listed beforehand, but the model was then changed after runs on closely related cycles, and a few weren't calculated. In rev-vdW-DF2 it grew the metal in 13 of 15 that did (7 if every adsorbate crowds every other, and 4 in RPBE), though two of those were only a Cu precursor's own decomposition. The count stayed at 13 until more of nitrogen's steps were added, which made it 14, but that came after these results had been seen, so the gain is no test. It grew the metal in just 2 of 12 more that had been set aside as poorer tests. It grew a conducting nitride in 2 of 10 that did, and only from 450 °C. Of 28 that gave an oxide, another nitride or nothing, it wrongly grew the conductor in 11 (4 with that crowding), and nothing in 14. With O₂ or O₃ as the only co-reactant, all 12 processes of Co, Cu, Ni and W really gave oxides, but it gave the metal in 7. It was off by a mean 122 K (23% of the absolute temperature; +89 K with its sign) in 11 lowest reported temperatures of growth, most of all on the nitrides, against 79 K for guessing their median. In 11 temperatures of decomposition, many only bounds and none on Cu or Ni, it was off by 264 K (51%; +264 K), or 135 K (26%; +84 K) with graphite, against 66 K. Those figures count as 650 °C the 2 that didn't grow below that, and the 7 that didn't decompose (1 with graphite)."], "members": [{"member": "Rh(C2H4)2Cp", "note": "None up to 923 K in RPBE. Perhaps lower in rev-vdW-DF2 and r²SCAN+rVV10. The precursor's carbon has no sink in the model's main runs, so any that stays shuts the face, and limits the growth by assumption. A lack of deposition by the precursor alone, or a window's upper end, is therefore no sign that it's stable. In the other limit, if its carbon can also become graphite with no barrier, which may be too easy, the precursor alone first goes on depositing at 600 °C in rev-vdW-DF2. Only bare C atoms and chains become graphite, so any other fragments can jam the face, and delay that by over 100 K.", "rev-vdW-DF2": 323.0, "r²SCAN+rVV10": 323.0, "optB88-vdW": 573.0}, {"member": "Rh(CH2CHCH2)(CO)2", "note": "Perhaps lower in optB88-vdW. With shared crowding, 498 K. Any metal from the precursor by itself grows at this compound face's rates, though it would soon cover the face, so such growth may be false. The precursor's carbon has no sink in the model's main runs, so any that stays shuts the face, and limits the growth by assumption. A lack of deposition by the precursor alone, or a window's upper end, is therefore no sign that it's stable. In the other limit, if its carbon can also become graphite with no barrier, which may be too easy, the precursor alone first goes on depositing at 300 °C in rev-vdW-DF2. Only bare C atoms and chains become graphite, so any other fragments can jam the face, and delay that by over 100 K.", "rev-vdW-DF2": 348.0, "optB88-vdW": 323.0}, {"member": "Rh(CH2CHCH2)3", "note": "Perhaps lower in rev-vdW-DF2, r²SCAN+rVV10 and optB88-vdW. Any metal from the precursor by itself grows at this compound face's rates, though it would soon cover the face, so such growth may be false. As the precursor lands, a ligand already lets go of much of its hold on the metal, so its binding includes that, and its first barriers aren't those of the whole molecule. Whether a search finds such a form is partly chance, and can make similar precursors' binding differ by over 2 eV. The precursor's carbon has no sink in the model's main runs, so any that stays shuts the face, and limits the growth by assumption. A lack of deposition by the precursor alone, or a window's upper end, is therefore no sign that it's stable. In the other limit, if its carbon can also become graphite with no barrier, which may be too easy, the precursor alone first goes on depositing at 300 °C in rev-vdW-DF2. Only bare C atoms and chains become graphite, so any other fragments can jam the face, and delay that by over 100 K.", "rev-vdW-DF2": 323.0, "r²SCAN+rVV10": 323.0, "optB88-vdW": 323.0, "RPBE": 398.0}, {"member": "Rh(Me-amd)(CO)2", "note": "Perhaps lower in rev-vdW-DF2, r²SCAN+rVV10, optB88-vdW and RPBE. With shared crowding, 423 K. Any metal from the precursor by itself grows at this compound face's rates, though it would soon cover the face, so such growth may be false. As the precursor lands, a ligand already lets go of much of its hold on the metal, so its binding includes that, and its first barriers aren't those of the whole molecule. Whether a search finds such a form is partly chance, and can make similar precursors' binding differ by over 2 eV. The precursor's carbon has no sink in the model's main runs, so any that stays shuts the face, and limits the growth by assumption. A lack of deposition by the precursor alone, or a window's upper end, is therefore no sign that it's stable. In the other limit, if its carbon can also become graphite with no barrier, which may be too easy, the precursor alone first goes on depositing at 175 °C in rev-vdW-DF2. Only bare C atoms and chains become graphite, so any other fragments can jam the face, and delay that by over 100 K.", "rev-vdW-DF2": 323.0, "r²SCAN+rVV10": 323.0, "optB88-vdW": 323.0, "RPBE": 323.0}, {"member": "Rh(acac)(CO)2", "note": "Perhaps lower in rev-vdW-DF2, r²SCAN+rVV10, optB88-vdW and RPBE. Any metal from the precursor by itself grows at this compound face's rates, though it would soon cover the face, so such growth may be false. As the precursor lands, a ligand already lets go of much of its hold on the metal, so its binding includes that, and its first barriers aren't those of the whole molecule. Whether a search finds such a form is partly chance, and can make similar precursors' binding differ by over 2 eV. The precursor's carbon has no sink in the model's main runs, so any that stays shuts the face, and limits the growth by assumption. A lack of deposition by the precursor alone, or a window's upper end, is therefore no sign that it's stable. In the other limit, if its carbon can also become graphite with no barrier, which may be too easy, the precursor alone first goes on depositing at 575 °C in rev-vdW-DF2. Only bare C atoms and chains become graphite, so any other fragments can jam the face, and delay that by over 100 K.", "rev-vdW-DF2": 323.0, "r²SCAN+rVV10": 323.0, "optB88-vdW": 323.0, "RPBE": 323.0}, {"member": "Rh(acac)3", "note": "None up to 923 K in RPBE. Perhaps lower in rev-vdW-DF2, r²SCAN+rVV10 and optB88-vdW. Any metal from the precursor by itself grows at this compound face's rates, though it would soon cover the face, so such growth may be false. The precursor's carbon has no sink in the model's main runs, so any that stays shuts the face, and limits the growth by assumption. A lack of deposition by the precursor alone, or a window's upper end, is therefore no sign that it's stable. In the other limit, if its carbon can also become graphite with no barrier, which may be too easy, the precursor alone first goes on depositing at 375 °C in rev-vdW-DF2. Only bare C atoms and chains become graphite, so any other fragments can jam the face, and delay that by over 100 K.", "rev-vdW-DF2": 323.0, "r²SCAN+rVV10": 323.0, "optB88-vdW": 323.0}, {"member": "RhCp(CO)2", "note": "Perhaps lower in rev-vdW-DF2, r²SCAN+rVV10 and optB88-vdW. With shared crowding, 548 K. The precursor's carbon has no sink in the model's main runs, so any that stays shuts the face, and limits the growth by assumption. A lack of deposition by the precursor alone, or a window's upper end, is therefore no sign that it's stable. In the other limit, if its carbon can also become graphite with no barrier, which may be too easy, the precursor alone first goes on depositing at 625 °C in rev-vdW-DF2. Only bare C atoms and chains become graphite, so any other fragments can jam the face, and delay that by over 100 K.", "rev-vdW-DF2": 323.0, "r²SCAN+rVV10": 323.0, "optB88-vdW": 323.0, "RPBE": 748.0}, {"member": "[RhCl(CO)2]2", "note": "None up to 923 K in rev-vdW-DF2, r²SCAN+rVV10, optB88-vdW and RPBE. Any metal from the precursor by itself grows at this compound face's rates, though it would soon cover the face, so such growth may be false. The precursor's carbon has no sink in the model's main runs, so any that stays shuts the face, and limits the growth by assumption. A lack of deposition by the precursor alone, or a window's upper end, is therefore no sign that it's stable. In the other limit, if its carbon can also become graphite with no barrier, which may be too easy, the precursor alone first goes on depositing at 325 °C in rev-vdW-DF2. Only bare C atoms and chains become graphite, so any other fragments can jam the face, and delay that by over 100 K. RhCl3 (which is assumed to be as volatile as RhI3) leaves as fast as its vapour pressure in the model allows at 550 to 625 °C in r²SCAN+rVV10. That rate is an upper bound, and the pressure can be several powers of ten off, so any etching, onset or end of growth there is unsure. Near or below the simulated amounts of Cl*, DFT's layers rebuild the face or react, so their saturation is unsure, and a real face may go on reacting."}]}, {"quantity": "the lowest temperature at which the precursor by itself goes on depositing if its carbon can also become graphite with no barrier, in K", "methods_and_checks": ["Our own mean-field simulations of thermal ALD on one face of the film, every 25 °C from 50 to 650 °C, with rate constants from plane-wave DFT: rev-vdW-DF2's structures and vibrations, and each functional's single points. Doses are 10 Pa of the precursor for 2 s and 100 Pa of each co-reactant for 10 s. optB88-vdW is close kin to rev-vdW-DF2, and RPBE has no dispersion, which can give a molecule a false barrier to landing. The model has only the film's own surface and buries free carbon only where a quantity says so, so it can miss the decomposition that ends a real window. It assumes that by-products never return, so that an uphill cycle can run, that a dose of Si or B limits itself, and that just one layer of a compound film can react in a cycle, and mixes freely. It also assumes that H and a co-reactant's own species don't crowd the precursor's, though in DFT's layers they do. Many windows rest on that, so a note gives rev-vdW-DF2's value with shared crowding where it differs. Each cycle has its own list of steps, whose choice can change a carbon-bearing precursor's growth hundreds of times, and decide whether there is any. A full layer can jam, since a step's products need their whole size in it, which can give a false lack of growth. Growth can be very sensitive to those sizes: making one residue 7% smaller cut one cycle's a hundredfold, and giving fragments that differ only in H their own sizes, in place of one, moved some onsets by over 200 K, in several functionals alike. Growth counts as the film's where it's near its composition, the precursor doesn't go on depositing with its residues, and no one foreign solid stays favoured, with over one atom a nm² of its foreign elements on the face, through all the doses (in unlimited growth, the precursor's) of the last cycle, or of most of the last ones where they swing. One usually is after some dose, so a real film may be impure. Growth doesn't count as self-limited where a longer dose of the precursor, or of a co-reactant with Al or Zn, was found to raise the deposit steeply, to several layers. All four functionals put every checked deposition from a halide, a carbonyl or RuO4 too far uphill, by about half of its enthalpy's mean size, so a lack of growth, or etching, may be false even where they agree. This model missed our pass mark against published processes (70% of each outcome right, and temperatures within 50 K, better than guessing their median and 75% in order). So did an earlier version, whose cases guided its changes. It ran at its own doses, on flat faces, and is fitted to no case, but wasn't built blind to any. Growth counted, self-limited or not, at any temperature that the paper tried, unless one foreign solid stayed favoured. The figures are rev-vdW-DF2's. Its new cases are too few for a pass. Of 6 processes that grew the metal, it grew it in 3, but all of those are just old cases with one more dose. In 6 that grew an oxide or a nitride, it grew no metal, but nothing else either. For 7 precursors, its temperatures of decomposition were a mean 219 K from the published ones (42% of the absolute temperature; +162 K with its sign), or 120 K (23%; +40 K) if their carbon can become graphite, against 85 K for guessing their median. Many of the published ones are only upper bounds, and one is disputed. On the old cases, which are no test of the changes, it grew the metal in 19 of the 24 that did (RPBE in 4, and rev-vdW-DF2 in 2 if every adsorbate crowds every other), and wrongly in 3 of the 11 that didn't. It was off by 78 K (16%; +58 K) in 18 lowest reported temperatures of growth, against 47 K for guessing, and by 267 K (50%; +255 K) in 8 of decomposition, or 126 K (24%; +37 K) with graphite, against 86 K. Temperatures outside 50 to 650 °C count as those ends, and without graphite 9 of the 15 precursors didn't decompose below 650 °C. Most of the processes that grew the metal burn the ligands of Ru, Rh or Ir, and none confirms the model's growth from a chloride, or of a silicide or an aluminide. The model also missed our pass mark on published processes for Co, Cu, Ni, Pt, W and four nitrides, with no silicide or aluminide among them. They were listed beforehand, but the model was then changed after runs on closely related cycles, and a few weren't calculated. In rev-vdW-DF2 it grew the metal in 13 of 15 that did (7 if every adsorbate crowds every other, and 4 in RPBE), though two of those were only a Cu precursor's own decomposition. The count stayed at 13 until more of nitrogen's steps were added, which made it 14, but that came after these results had been seen, so the gain is no test. It grew the metal in just 2 of 12 more that had been set aside as poorer tests. It grew a conducting nitride in 2 of 10 that did, and only from 450 °C. Of 28 that gave an oxide, another nitride or nothing, it wrongly grew the conductor in 11 (4 with that crowding), and nothing in 14. With O₂ or O₃ as the only co-reactant, all 12 processes of Co, Cu, Ni and W really gave oxides, but it gave the metal in 7. It was off by a mean 122 K (23% of the absolute temperature; +89 K with its sign) in 11 lowest reported temperatures of growth, most of all on the nitrides, against 79 K for guessing their median. In 11 temperatures of decomposition, many only bounds and none on Cu or Ni, it was off by 264 K (51%; +264 K), or 135 K (26%; +84 K) with graphite, against 66 K. Those figures count as 650 °C the 2 that didn't grow below that, and the 7 that didn't decompose (1 with graphite)."], "members": [{"member": "Rh(C2H4)2Cp", "note": "No temperature can be given in RPBE. The precursor's carbon has no sink in the model's main runs, so any that stays shuts the face, and limits the growth by assumption. A lack of deposition by the precursor alone, or a window's upper end, is therefore no sign that it's stable. In the other limit, if its carbon can also become graphite with no barrier, which may be too easy, the precursor alone first goes on depositing at 600 °C in rev-vdW-DF2. Only bare C atoms and chains become graphite, so any other fragments can jam the face, and delay that by over 100 K.", "rev-vdW-DF2": 873.0, "r²SCAN+rVV10": 923.0, "optB88-vdW": 873.0}, {"member": "Rh(CH2CHCH2)(CO)2", "note": "Any metal from the precursor by itself grows at this compound face's rates, though it would soon cover the face, so such growth may be false. The precursor's carbon has no sink in the model's main runs, so any that stays shuts the face, and limits the growth by assumption. A lack of deposition by the precursor alone, or a window's upper end, is therefore no sign that it's stable. In the other limit, if its carbon can also become graphite with no barrier, which may be too easy, the precursor alone first goes on depositing at 300 °C in rev-vdW-DF2. Only bare C atoms and chains become graphite, so any other fragments can jam the face, and delay that by over 100 K.", "rev-vdW-DF2": 573.0, "r²SCAN+rVV10": 598.0, "optB88-vdW": 598.0, "RPBE": 498.0}, {"member": "Rh(CH2CHCH2)3", "note": "With shared crowding, 598 K. Any metal from the precursor by itself grows at this compound face's rates, though it would soon cover the face, so such growth may be false. As the precursor lands, a ligand already lets go of much of its hold on the metal, so its binding includes that, and its first barriers aren't those of the whole molecule. Whether a search finds such a form is partly chance, and can make similar precursors' binding differ by over 2 eV. The precursor's carbon has no sink in the model's main runs, so any that stays shuts the face, and limits the growth by assumption. A lack of deposition by the precursor alone, or a window's upper end, is therefore no sign that it's stable. In the other limit, if its carbon can also become graphite with no barrier, which may be too easy, the precursor alone first goes on depositing at 300 °C in rev-vdW-DF2. Only bare C atoms and chains become graphite, so any other fragments can jam the face, and delay that by over 100 K.", "rev-vdW-DF2": 573.0, "r²SCAN+rVV10": 623.0, "optB88-vdW": 598.0, "RPBE": 573.0}, {"member": "Rh(Me-amd)(CO)2", "note": "Any metal from the precursor by itself grows at this compound face's rates, though it would soon cover the face, so such growth may be false. As the precursor lands, a ligand already lets go of much of its hold on the metal, so its binding includes that, and its first barriers aren't those of the whole molecule. Whether a search finds such a form is partly chance, and can make similar precursors' binding differ by over 2 eV. The precursor's carbon has no sink in the model's main runs, so any that stays shuts the face, and limits the growth by assumption. A lack of deposition by the precursor alone, or a window's upper end, is therefore no sign that it's stable. In the other limit, if its carbon can also become graphite with no barrier, which may be too easy, the precursor alone first goes on depositing at 175 °C in rev-vdW-DF2. Only bare C atoms and chains become graphite, so any other fragments can jam the face, and delay that by over 100 K.", "r²SCAN+rVV10": 473.0, "optB88-vdW": 423.0, "RPBE": 473.0}, {"member": "Rh(acac)(CO)2", "note": "No temperature can be given in r²SCAN+rVV10 and optB88-vdW. With shared crowding, 748 K. Any metal from the precursor by itself grows at this compound face's rates, though it would soon cover the face, so such growth may be false. As the precursor lands, a ligand already lets go of much of its hold on the metal, so its binding includes that, and its first barriers aren't those of the whole molecule. Whether a search finds such a form is partly chance, and can make similar precursors' binding differ by over 2 eV. The precursor's carbon has no sink in the model's main runs, so any that stays shuts the face, and limits the growth by assumption. A lack of deposition by the precursor alone, or a window's upper end, is therefore no sign that it's stable. In the other limit, if its carbon can also become graphite with no barrier, which may be too easy, the precursor alone first goes on depositing at 575 °C in rev-vdW-DF2. Only bare C atoms and chains become graphite, so any other fragments can jam the face, and delay that by over 100 K.", "rev-vdW-DF2": 848.0, "RPBE": 773.0}, {"member": "Rh(acac)3", "note": "No temperature can be given in RPBE. Any metal from the precursor by itself grows at this compound face's rates, though it would soon cover the face, so such growth may be false. The precursor's carbon has no sink in the model's main runs, so any that stays shuts the face, and limits the growth by assumption. A lack of deposition by the precursor alone, or a window's upper end, is therefore no sign that it's stable. In the other limit, if its carbon can also become graphite with no barrier, which may be too easy, the precursor alone first goes on depositing at 375 °C in rev-vdW-DF2. Only bare C atoms and chains become graphite, so any other fragments can jam the face, and delay that by over 100 K.", "rev-vdW-DF2": 648.0, "r²SCAN+rVV10": 923.0, "optB88-vdW": 923.0}, {"member": "RhCp(CO)2", "note": "The precursor's carbon has no sink in the model's main runs, so any that stays shuts the face, and limits the growth by assumption. A lack of deposition by the precursor alone, or a window's upper end, is therefore no sign that it's stable. In the other limit, if its carbon can also become graphite with no barrier, which may be too easy, the precursor alone first goes on depositing at 625 °C in rev-vdW-DF2. Only bare C atoms and chains become graphite, so any other fragments can jam the face, and delay that by over 100 K.", "rev-vdW-DF2": 898.0, "r²SCAN+rVV10": 923.0, "optB88-vdW": 873.0, "RPBE": 898.0}, {"member": "[RhCl(CO)2]2", "note": "Any metal from the precursor by itself grows at this compound face's rates, though it would soon cover the face, so such growth may be false. The precursor's carbon has no sink in the model's main runs, so any that stays shuts the face, and limits the growth by assumption. A lack of deposition by the precursor alone, or a window's upper end, is therefore no sign that it's stable. In the other limit, if its carbon can also become graphite with no barrier, which may be too easy, the precursor alone first goes on depositing at 325 °C in rev-vdW-DF2. Only bare C atoms and chains become graphite, so any other fragments can jam the face, and delay that by over 100 K. RhCl3 (which is assumed to be as volatile as RhI3) leaves as fast as its vapour pressure in the model allows at 550 to 625 °C in r²SCAN+rVV10. That rate is an upper bound, and the pressure can be several powers of ten off, so any etching, onset or end of growth there is unsure. Near or below the simulated amounts of Cl*, DFT's layers rebuild the face or react, so their saturation is unsure, and a real face may go on reacting.", "rev-vdW-DF2": 598.0, "r²SCAN+rVV10": 648.0, "optB88-vdW": 623.0, "RPBE": 648.0}]}, {"quantity": "the width of the film's window of self-limited growth up to 400 °C, in K (25 for each temperature in it)", "methods_and_checks": ["Our own mean-field simulations of thermal ALD on one face of the film, every 25 °C from 50 to 650 °C, with rate constants from plane-wave DFT: rev-vdW-DF2's structures and vibrations, and each functional's single points. Doses are 10 Pa of the precursor for 2 s and 100 Pa of each co-reactant for 10 s. optB88-vdW is close kin to rev-vdW-DF2, and RPBE has no dispersion, which can give a molecule a false barrier to landing. The model has only the film's own surface and buries free carbon only where a quantity says so, so it can miss the decomposition that ends a real window. It assumes that by-products never return, so that an uphill cycle can run, that a dose of Si or B limits itself, and that just one layer of a compound film can react in a cycle, and mixes freely. It also assumes that H and a co-reactant's own species don't crowd the precursor's, though in DFT's layers they do. Many windows rest on that, so a note gives rev-vdW-DF2's value with shared crowding where it differs. Each cycle has its own list of steps, whose choice can change a carbon-bearing precursor's growth hundreds of times, and decide whether there is any. A full layer can jam, since a step's products need their whole size in it, which can give a false lack of growth. Growth can be very sensitive to those sizes: making one residue 7% smaller cut one cycle's a hundredfold, and giving fragments that differ only in H their own sizes, in place of one, moved some onsets by over 200 K, in several functionals alike. Growth counts as the film's where it's near its composition, the precursor doesn't go on depositing with its residues, and no one foreign solid stays favoured, with over one atom a nm² of its foreign elements on the face, through all the doses (in unlimited growth, the precursor's) of the last cycle, or of most of the last ones where they swing. One usually is after some dose, so a real film may be impure. Growth doesn't count as self-limited where a longer dose of the precursor, or of a co-reactant with Al or Zn, was found to raise the deposit steeply, to several layers. All four functionals put every checked deposition from a halide, a carbonyl or RuO4 too far uphill, by about half of its enthalpy's mean size, so a lack of growth, or etching, may be false even where they agree. This model missed our pass mark against published processes (70% of each outcome right, and temperatures within 50 K, better than guessing their median and 75% in order). So did an earlier version, whose cases guided its changes. It ran at its own doses, on flat faces, and is fitted to no case, but wasn't built blind to any. Growth counted, self-limited or not, at any temperature that the paper tried, unless one foreign solid stayed favoured. The figures are rev-vdW-DF2's. Its new cases are too few for a pass. Of 6 processes that grew the metal, it grew it in 3, but all of those are just old cases with one more dose. In 6 that grew an oxide or a nitride, it grew no metal, but nothing else either. For 7 precursors, its temperatures of decomposition were a mean 219 K from the published ones (42% of the absolute temperature; +162 K with its sign), or 120 K (23%; +40 K) if their carbon can become graphite, against 85 K for guessing their median. Many of the published ones are only upper bounds, and one is disputed. On the old cases, which are no test of the changes, it grew the metal in 19 of the 24 that did (RPBE in 4, and rev-vdW-DF2 in 2 if every adsorbate crowds every other), and wrongly in 3 of the 11 that didn't. It was off by 78 K (16%; +58 K) in 18 lowest reported temperatures of growth, against 47 K for guessing, and by 267 K (50%; +255 K) in 8 of decomposition, or 126 K (24%; +37 K) with graphite, against 86 K. Temperatures outside 50 to 650 °C count as those ends, and without graphite 9 of the 15 precursors didn't decompose below 650 °C. Most of the processes that grew the metal burn the ligands of Ru, Rh or Ir, and none confirms the model's growth from a chloride, or of a silicide or an aluminide. The model also missed our pass mark on published processes for Co, Cu, Ni, Pt, W and four nitrides, with no silicide or aluminide among them. They were listed beforehand, but the model was then changed after runs on closely related cycles, and a few weren't calculated. In rev-vdW-DF2 it grew the metal in 13 of 15 that did (7 if every adsorbate crowds every other, and 4 in RPBE), though two of those were only a Cu precursor's own decomposition. The count stayed at 13 until more of nitrogen's steps were added, which made it 14, but that came after these results had been seen, so the gain is no test. It grew the metal in just 2 of 12 more that had been set aside as poorer tests. It grew a conducting nitride in 2 of 10 that did, and only from 450 °C. Of 28 that gave an oxide, another nitride or nothing, it wrongly grew the conductor in 11 (4 with that crowding), and nothing in 14. With O₂ or O₃ as the only co-reactant, all 12 processes of Co, Cu, Ni and W really gave oxides, but it gave the metal in 7. It was off by a mean 122 K (23% of the absolute temperature; +89 K with its sign) in 11 lowest reported temperatures of growth, most of all on the nitrides, against 79 K for guessing their median. In 11 temperatures of decomposition, many only bounds and none on Cu or Ni, it was off by 264 K (51%; +264 K), or 135 K (26%; +84 K) with graphite, against 66 K. Those figures count as 650 °C the 2 that didn't grow below that, and the 7 that didn't decompose (1 with graphite)."], "members": [{"member": "Rh(C2H4)2Cp", "note": "The precursor's carbon has no sink in the model's main runs, so any that stays shuts the face, and limits the growth by assumption. A lack of deposition by the precursor alone, or a window's upper end, is therefore no sign that it's stable. In the other limit, if its carbon can also become graphite with no barrier, which may be too easy, the precursor alone first goes on depositing at 600 °C in rev-vdW-DF2. Only bare C atoms and chains become graphite, so any other fragments can jam the face, and delay that by over 100 K.", "rev-vdW-DF2": 0.0, "r²SCAN+rVV10": 0.0, "optB88-vdW": 0.0, "RPBE": 0.0}, {"member": "Rh(CH2CHCH2)(CO)2", "note": "Any metal from the precursor by itself grows at this compound face's rates, though it would soon cover the face, so such growth may be false. The precursor's carbon has no sink in the model's main runs, so any that stays shuts the face, and limits the growth by assumption. A lack of deposition by the precursor alone, or a window's upper end, is therefore no sign that it's stable. In the other limit, if its carbon can also become graphite with no barrier, which may be too easy, the precursor alone first goes on depositing at 300 °C in rev-vdW-DF2. Only bare C atoms and chains become graphite, so any other fragments can jam the face, and delay that by over 100 K.", "rev-vdW-DF2": 0.0, "r²SCAN+rVV10": 0.0, "optB88-vdW": 0.0, "RPBE": 0.0}, {"member": "Rh(CH2CHCH2)3", "note": "Any metal from the precursor by itself grows at this compound face's rates, though it would soon cover the face, so such growth may be false. As the precursor lands, a ligand already lets go of much of its hold on the metal, so its binding includes that, and its first barriers aren't those of the whole molecule. Whether a search finds such a form is partly chance, and can make similar precursors' binding differ by over 2 eV. The precursor's carbon has no sink in the model's main runs, so any that stays shuts the face, and limits the growth by assumption. A lack of deposition by the precursor alone, or a window's upper end, is therefore no sign that it's stable. In the other limit, if its carbon can also become graphite with no barrier, which may be too easy, the precursor alone first goes on depositing at 300 °C in rev-vdW-DF2. Only bare C atoms and chains become graphite, so any other fragments can jam the face, and delay that by over 100 K.", "rev-vdW-DF2": 0.0, "r²SCAN+rVV10": 0.0, "optB88-vdW": 0.0, "RPBE": 0.0}, {"member": "Rh(Me-amd)(CO)2", "note": "Any metal from the precursor by itself grows at this compound face's rates, though it would soon cover the face, so such growth may be false. As the precursor lands, a ligand already lets go of much of its hold on the metal, so its binding includes that, and its first barriers aren't those of the whole molecule. Whether a search finds such a form is partly chance, and can make similar precursors' binding differ by over 2 eV. The precursor's carbon has no sink in the model's main runs, so any that stays shuts the face, and limits the growth by assumption. A lack of deposition by the precursor alone, or a window's upper end, is therefore no sign that it's stable. In the other limit, if its carbon can also become graphite with no barrier, which may be too easy, the precursor alone first goes on depositing at 175 °C in rev-vdW-DF2. Only bare C atoms and chains become graphite, so any other fragments can jam the face, and delay that by over 100 K.", "rev-vdW-DF2": 0.0, "r²SCAN+rVV10": 0.0, "optB88-vdW": 0.0, "RPBE": 0.0}, {"member": "Rh(acac)(CO)2", "note": "Any metal from the precursor by itself grows at this compound face's rates, though it would soon cover the face, so such growth may be false. As the precursor lands, a ligand already lets go of much of its hold on the metal, so its binding includes that, and its first barriers aren't those of the whole molecule. Whether a search finds such a form is partly chance, and can make similar precursors' binding differ by over 2 eV. The precursor's carbon has no sink in the model's main runs, so any that stays shuts the face, and limits the growth by assumption. A lack of deposition by the precursor alone, or a window's upper end, is therefore no sign that it's stable. In the other limit, if its carbon can also become graphite with no barrier, which may be too easy, the precursor alone first goes on depositing at 575 °C in rev-vdW-DF2. Only bare C atoms and chains become graphite, so any other fragments can jam the face, and delay that by over 100 K.", "rev-vdW-DF2": 0.0, "r²SCAN+rVV10": 0.0, "optB88-vdW": 0.0, "RPBE": 0.0}, {"member": "Rh(acac)3", "note": "Any metal from the precursor by itself grows at this compound face's rates, though it would soon cover the face, so such growth may be false. The precursor's carbon has no sink in the model's main runs, so any that stays shuts the face, and limits the growth by assumption. A lack of deposition by the precursor alone, or a window's upper end, is therefore no sign that it's stable. In the other limit, if its carbon can also become graphite with no barrier, which may be too easy, the precursor alone first goes on depositing at 375 °C in rev-vdW-DF2. Only bare C atoms and chains become graphite, so any other fragments can jam the face, and delay that by over 100 K. Growth counts as self-limited at 475 to 500 °C in rev-vdW-DF2, though it's unlimited at a lower temperature. Only thresholds tell the two apart, so it may still rise in step with the dose.", "rev-vdW-DF2": 0.0, "r²SCAN+rVV10": 0.0, "optB88-vdW": 0.0, "RPBE": 0.0}, {"member": "RhCl3", "note": "Any metal from the precursor by itself grows at this compound face's rates, though it would soon cover the face, so such growth may be false. In rev-vdW-DF2, if it is as volatile as RhI3, RhCl3's dose is over 10,000 times its vapour pressure at 50 to 575 °C, so it would probably just condense there. The model doesn't let it, so any growth there may be false. Near or below the simulated amounts of Cl*, DFT's layers rebuild the face or react, so their saturation is unsure, and a real face may go on reacting.", "rev-vdW-DF2": 0.0, "r²SCAN+rVV10": 0.0, "optB88-vdW": 0.0, "RPBE": 0.0}, {"member": "RhCp(CO)2", "note": "The precursor's carbon has no sink in the model's main runs, so any that stays shuts the face, and limits the growth by assumption. A lack of deposition by the precursor alone, or a window's upper end, is therefore no sign that it's stable. In the other limit, if its carbon can also become graphite with no barrier, which may be too easy, the precursor alone first goes on depositing at 625 °C in rev-vdW-DF2. Only bare C atoms and chains become graphite, so any other fragments can jam the face, and delay that by over 100 K.", "rev-vdW-DF2": 0.0, "r²SCAN+rVV10": 0.0, "optB88-vdW": 0.0, "RPBE": 0.0}, {"member": "RhF6", "note": "Up to 400 °C the film is etched as RhF5 in only some functionals (275 to 400 °C in RPBE), so that may be their error. Near or below the simulated amounts of F*, DFT's layers rebuild the face or react, so their saturation is unsure, and a real face may go on reacting.", "rev-vdW-DF2": 0.0, "r²SCAN+rVV10": 0.0, "optB88-vdW": 0.0, "RPBE": 0.0}, {"member": "RhH(PF3)4", "note": "Any metal from the precursor by itself grows at this compound face's rates, though it would soon cover the face, so such growth may be false.", "rev-vdW-DF2": 0.0, "r²SCAN+rVV10": 25.0, "optB88-vdW": 0.0, "RPBE": 0.0}, {"member": "[RhCl(CO)2]2", "note": "Any metal from the precursor by itself grows at this compound face's rates, though it would soon cover the face, so such growth may be false. The precursor's carbon has no sink in the model's main runs, so any that stays shuts the face, and limits the growth by assumption. A lack of deposition by the precursor alone, or a window's upper end, is therefore no sign that it's stable. In the other limit, if its carbon can also become graphite with no barrier, which may be too easy, the precursor alone first goes on depositing at 325 °C in rev-vdW-DF2. Only bare C atoms and chains become graphite, so any other fragments can jam the face, and delay that by over 100 K. RhCl3 (which is assumed to be as volatile as RhI3) leaves as fast as its vapour pressure in the model allows at 550 to 625 °C in r²SCAN+rVV10. That rate is an upper bound, and the pressure can be several powers of ten off, so any etching, onset or end of growth there is unsure. Near or below the simulated amounts of Cl*, DFT's layers rebuild the face or react, so their saturation is unsure, and a real face may go on reacting.", "rev-vdW-DF2": 0.0, "r²SCAN+rVV10": 0.0, "optB88-vdW": 0.0, "RPBE": 0.0}, {"member": "[RhCl(PF3)2]2", "note": "Any metal from the precursor by itself grows at this compound face's rates, though it would soon cover the face, so such growth may be false. Near or below the simulated amounts of Cl*, DFT's layers rebuild the face or react, so their saturation is unsure, and a real face may go on reacting.", "rev-vdW-DF2": 0.0, "r²SCAN+rVV10": 0.0, "optB88-vdW": 0.0, "RPBE": 0.0}], "agreement": {"margin": 25.0, "all methods but RPBE": {"on_each_member's_sign": {"agree": 0, "disagree": 0, "too_close_to_tell": 12}, "on_each_pair's_order": {"agree": 0, "disagree": 0, "too_close_to_tell": 66}}, "all methods": {"on_each_member's_sign": {"agree": 0, "disagree": 0, "too_close_to_tell": 12}, "on_each_pair's_order": {"agree": 0, "disagree": 0, "too_close_to_tell": 66}}, "r²SCAN+rVV10 against rev-vdW-DF2": {"on_each_member's_sign": {"agree": 0, "disagree": 0, "too_close_to_tell": 12}, "on_each_pair's_order": {"agree": 0, "disagree": 0, "too_close_to_tell": 66}, "mean_difference": 2.08, "mean_absolute_difference_as_percent_of_the_mean_size": null, "mean_absolute_difference_in_changes_between_members_as_percent_of_their_mean_size": null}, "optB88-vdW against rev-vdW-DF2": {"on_each_member's_sign": {"agree": 0, "disagree": 0, "too_close_to_tell": 12}, "on_each_pair's_order": {"agree": 0, "disagree": 0, "too_close_to_tell": 66}, "mean_difference": 0.0, "mean_absolute_difference_as_percent_of_the_mean_size": null, "mean_absolute_difference_in_changes_between_members_as_percent_of_their_mean_size": null}, "RPBE against rev-vdW-DF2": {"on_each_member's_sign": {"agree": 0, "disagree": 0, "too_close_to_tell": 12}, "on_each_pair's_order": {"agree": 0, "disagree": 0, "too_close_to_tell": 66}, "mean_difference": 0.0, "mean_absolute_difference_as_percent_of_the_mean_size": null, "mean_absolute_difference_in_changes_between_members_as_percent_of_their_mean_size": null}}}]}